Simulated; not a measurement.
{"formula": "SrCu4Zn9", "space_group": "I4/mcm", "property": "plasma frequency and Fermi velocity", "method": {"name": "r²SCAN", "program": "The DFT code and BoltzTraP2 26.3.1", "known_error": "In our tests on 28 metals, its plasma frequencies missed the measured ones by 13% in the median and were mostly too high, most of all in the magnets Fe and FeSn, at 1.7 and 2.6 times the measured."}, "notes": ["BoltzTraP2 interpolated the bands from 6780 irreducible k-points. The sums over the Fermi surface are at 300 K, without spin–orbit coupling. The plasma frequency is Drude's, unscreened. All electrons are taken to have one mean free path λ, which isn't calculated. Correlations that make electrons heavier are left out."], "values": {"plasma_frequency_eV": 4.51, "rms_fermi_velocity_1e5_m_per_s": 5.6, "resistivity_times_mean_free_path_1e-16_ohm_m2": 14.7, "lowest_plasma_frequency_eV": 4.47, "highest_plasma_frequency_eV": 4.53, "resistivity_times_mean_free_path_along_best_axis_1e-16_ohm_m2": 14.2, "resistivity_times_mean_free_path_along_worst_axis_1e-16_ohm_m2": 14.9}, "structure": {"cell": {"a": 8.449, "c": 11.818}, "sites": [["Sr", "4a", 0, 0, 0.25], ["Cu", "16l", 0.1762, 0.6762, 0.1118], ["Zn", "4d", 0, 0.5, 0], ["Zn", "16k", 0.0647, 0.2012, 0], ["Zn", "16l", 0.1248, 0.6248, 0.3153]], "relaxed_in": "r²SCAN", "starting_structure": "a guess, made by putting other elements into another crystal's structure, and relaxing or resizing it with learned potentials"}, "ground_state": {"method": "r²SCAN", "program": "dft", "energy_above_hull_meV_per_atom": 0, "magnetic_order": "none"}, "notes_on_the_results": {"notes": ["The plasma frequency is 4.53 eV in the ab plane and 4.47 along c, with a root mean square of 4.51. On their own k-mesh, these sums have 0.37 states per eV and atom at the Fermi level.", "The resistivity times λ is 14.9 × 10⁻¹⁶ Ω m² in the ab plane and 14.2 along c, with a harmonic mean of 14.7."]}, "run_times": {"this_property": ["r²SCAN single point with band energies, 26 runs (28 atoms, 5×5×5 k-mesh): from 17 s (bands at 27 k-points) to 2.9 min (bands at 320 k-points) on 16 vCPUs, summing to 50 min.", "BoltzTraP2, band interpolation and Boltzmann transport, 6 runs (28 atoms, 9 bands): from 4 s (27 irreducible k-points) to 47 s (2,393 irreducible k-points) on 4 vCPUs (AMD EPYC), summing to 78 s.", "BoltzTraP2, band interpolation and Boltzmann transport (28 atoms, 9 bands, 6,780 irreducible k-points): 3.0 min on 32 vCPUs (AMD EPYC).", "Together these used 15 vCPU-hours."]}}